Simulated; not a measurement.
{"reaction": "GeH4 + AlCl3 → GeH3Cl + AlHCl2", "what": "Exchange of ligands in the gas: H on Ge changes places with Cl on the Al of AlCl3.", "about": "One reaction of two uncharged molecules in the gas. The first is a precursor for atomic layer or chemical vapour deposition, a fragment of one or the product of its earlier exchanges, and the other a co-reactant, etchant, by-product or radical that it may meet. Such reactions run where doses overlap, and are only analogues of those on a surface. The reaction was listed by rule, so the same pair may react faster in another way, and its molecules may never have been made. Each is taken as a monomer, though some, such as BH3 and many of Al's, dimerise. Formulas show which atoms are joined, and no multiple bonds.", "method": {"program": "PySCF 2.15.1, in Gaussian basis sets with density fitting. Elements beyond Kr have scalar-relativistic core potentials, and lighter ones no relativity.", "search": "The learned potential OrbMol-v2 searched each molecule's shapes, conformers and spins. It sought the path from random guesses with the bonds half made, and by drawing the free molecules together, and followed each saddle down on both sides. Isomers of one complex are taken to interconvert freely.", "structures": "The lowest few forms of each molecule and the lowest path's saddles were relaxed in ωB97X-D3(BJ), in def2-TZVP with def2-SVP on C and H. So were that path's intermediates, and the reactants' complex and the deepest one where the potential binds them by over 34 kJ/mol, in one whole spin. That functional also gave the harmonic vibrations (by finite differences), the dipoles, the Mayer bond orders and the Hirshfeld charges, whose free atoms are spherical, spin-restricted Hartree–Fock ones.", "energies": "Single points on those structures in def2-TZVPD, with no counterpoise correction. ωB97M-V is the main method, and each molecule has the spin that is lowest in it. Open shells are unrestricted, and so is a singlet saddle, pair's complex or molecule with a partly filled d shell, where ωB97X-D3(BJ) finds that lower. Those states were tested for stability only in that functional, from which the others start. The d⁰ molecules of Cr, Ru and Os were tested too, unless a doubt says otherwise, but are taken as open shells only where all four functionals prefer that by 8 kJ/mol or more, since exact exchange favours it. Other singlet molecules are restricted and untested. r²SCAN has no exact exchange, and usually puts barriers too low. Spin–orbit coupling is left out, but for the levels of free O, OH and halogen atoms, which are from separate first-order PBE0 runs in our DFT code.", "CCSD(T)": "On restricted Hartree–Fock orbitals with a frozen core, in def2-TZVPP, plus MP2's change on going to def2-QZVPP. It isn't extrapolated to a complete basis. Transition metals' outer s and p shells, and the d shells of Ga to Br and In to I, are correlated in these valence bases with no counterpoise correction, which overbinds their saddles and complexes (by up to 26 kJ/mol, or 39%, in a few tests in MP2).", "thermal_terms": "Ideal gases at 1 bar, of rigid rotors with unscaled harmonic vibrations, each in one conformer. The entropy of modes under about 100 cm⁻¹ is damped by Grimme's formula. All the methods share these terms.", "rates": "Transition-state theory from the free reactants over each saddle, with Eckart's tunnelling. That is in series with their meeting, as hard spheres 5 Å across, and with the products' parting, by detailed balance with such a meeting (or for a single product, with its falling apart at kT/h). They're forward rates, in the limit of high pressure, with any complex in a steady state. An error of 10 kJ/mol changes one eightfold at 300 °C. The shared entropies' error can be tenfold too, and isn't in the spread."}, "known_errors": ["Against measurements on small molecules, ωB97M-V missed three of our five marks. Its reaction enthalpies are off by 7 kJ/mol on average (8%) in 27 cases with no transition metal, which passed, and by 20 (24%) in 14 with one, which missed. Its 16 rates of abstraction are off threefold on average, which passed. Its 12 other rates are off twentyfold, and their changes between like cases by 106%, which missed. The worst are its only two of transition metals: Ti(NMe2)4 with NH3 is ten million times too slow, for no known reason, and Fe(CO)4 with H2, which changes spin, 20,000 times too fast. Its 20 activation energies are off by 7 kJ/mol (42%), which missed. In that order CCSD(T), which lacks that Ti case, is off by 6%, 16%, elevenfold, eightfold and 21%. Four more cases have no calculated rate. Nearly all the rates are of silanes and germanes, and none is of Mo, W, Ru, Rh or Ir, nor of an exchange between centres, a silylation, an addition to an oxo or a transfer of O.", "In 47 random cases with a rate, most of them small, a separate search from other random starts gave one over ten times higher in 1 (2%), by 300,000 times, and over ten times lower in 2.", "DFT refines only the potential's lowest saddle for a stage, unless that fails. "], "molecules": {"GeH4": {"spin": "singlet", "reacting_bonds": ["Ge–H 1.53 Å, order 0.96"], "charges_e": ["Ge +0.24"], "dipole_D": 0.0, "symmetry_number": 12}, "AlCl3": {"spin": "singlet", "reacting_bonds": ["Al–Cl 2.07 Å, order 1.27"], "charges_e": ["Al +0.54"], "dipole_D": 0.0, "symmetry_number": 6}, "GeH3Cl": {"spin": "singlet", "reacting_bonds": ["Ge–Cl 2.15 Å, order 1.01"], "charges_e": ["Ge +0.33"], "dipole_D": 2.04, "symmetry_number": 3}, "AlHCl2": {"spin": "singlet", "reacting_bonds": ["Al–H 1.56 Å, order 0.96"], "charges_e": ["Al +0.54"], "dipole_D": 1.08, "symmetry_number": 2}}, "reaction_enthalpy_at_298_K_kJ_mol": {"ωB97M-V": 78.8, "PW6B95-D3(BJ)": 78.0, "PBE0-D3(BJ)": 78.4, "r²SCAN-D4": 84.1, "CCSD(T)": 83.6, "range": "6.1 kJ/mol, 8% of their mean size", "signs": "agree"}, "of_which_zero_point_kJ_mol": 0.1, "reaction_entropy_at_298_K_J_mol_K": 21.9, "ωB97M-V_reaction_free_energy_at_1_bar_kJ_mol": {"100 °C": 70.5, "200 °C": 68.2, "300 °C": 65.8, "400 °C": 63.4}, "paths": [{"whole_spin": "singlet", "tries": 216, "path": "The lowest found. A lower one may exist.", "stages": [{"saddle_between": "the reactants' complex and the products' complex, by descents in DFT", "imaginary_mode_cm-1": "253i", "enthalpy_over_the_free_reactants_at_298_K_kJ_mol": {"ωB97M-V": 79.2, "PW6B95-D3(BJ)": 70.2, "PBE0-D3(BJ)": 67.3, "r²SCAN-D4": 72.5, "CCSD(T)": 86.7, "range": "19.4 kJ/mol, 26% of their mean size", "signs": "agree"}, "of_which_zero_point_kJ_mol": 5.3, "entropy_at_298_K_J_mol_K": -127.3, "parting": ["Ge–H 1.88 Å, order 0.37", "Al–Cl 2.21 Å, order 0.79"], "forming": ["Ge–Cl 2.50 Å, order 0.46", "Al–H 1.64 Å, order 0.55"], "other_bonds_between_the_two": ["Ge–Al 3.00 Å, order 0.18"], "charge_on_the_first_reactants_atoms_e": 0.15, "structure_Å": "Ge 0.00 0.00 0.00; H 0.23 -1.25 -0.85; H -1.50 0.05 0.34; H 1.83 -0.27 0.37; H 0.45 1.35 -0.57; Al 2.29 -0.14 1.94; Cl 3.17 -1.92 2.60; Cl 3.24 1.69 2.26; Cl 0.15 -0.03 2.50"}], "lowest_complexes_found": [{"what": "the products' complex", "enthalpy_over_the_free_reactants_at_298_K_kJ_mol": {"ωB97M-V": 23.8, "PW6B95-D3(BJ)": 21.5, "PBE0-D3(BJ)": 22.6, "r²SCAN-D4": 30.5, "range": "9.0 kJ/mol, 37% of their mean size", "signs": "agree"}, "entropy_at_298_K_J_mol_K": -123.0, "parting": ["Ge–H 4.81 Å, order 0.00", "Al–Cl 2.41 Å, order 0.48"], "forming": ["Ge–Cl 2.23 Å, order 0.78", "Al–H 1.57 Å, order 0.96"], "charge_on_the_first_reactants_atoms_e": 0.13}]}], "rates": {"°C": [100, 200, 300, 400], "log10_rate_constant_cm3_per_molecule_and_s": {"ωB97M-V": [-24.2, -21.8, -20.1, -19.0], "PW6B95-D3(BJ)": [-23.0, -20.8, -19.3, -18.3], "PBE0-D3(BJ)": [-22.6, -20.4, -19.0, -18.0], "r²SCAN-D4": [-23.3, -21.0, -19.5, -18.4], "CCSD(T)": [-25.3, -22.6, -20.8, -19.5], "range": [2.7, 2.2, 1.8, 1.5]}, "ωB97M-V_log10_chance_per_collision": [-14.7, -12.3, -10.7, -9.6], "ωB97M-V_limited_at_300_°C_by": "a saddle", "ωB97M-V_tunnelling_factor_at_the_highest_saddle": [1.0, 1.0, 1.0, 1.0]}, "run_times": ["search over shapes, conformers and spins, with the learned potential OrbMol-v2, 4 runs (4 to 5 atoms): 10 to 14 s each on 4 vCPUs (AMD EPYC, Intel Xeon).", "ωB97X-D3(BJ) relaxations and vibrations, and single points in four functionals, in PySCF, 4 runs (4 to 5 atoms): 24 to 82 s each on 4 vCPUs (AMD EPYC).", "search for a reaction's path, with the learned potential OrbMol-v2, 2 runs (9 atoms): 224 to 305 s each on 16 vCPUs (AMD EPYC).", "ωB97X-D3(BJ) saddle search and vibrations, and single points in four functionals, in PySCF (9 atoms): 706 s on 8 vCPUs (AMD EPYC).", "ωB97X-D3(BJ) relaxation of a complex, its vibrations, and single points in four functionals, in PySCF (9 atoms): 322 s on 8 vCPUs (AMD EPYC).", "CCSD(T) in a triple-zeta basis, and MP2 in that and a quadruple-zeta one, in PySCF (9 atoms): 800 s on 16 vCPUs (AMD EPYC).", "CCSD(T) in a triple-zeta basis, and MP2 in that and a quadruple-zeta one, in PySCF, 4 runs (4 to 5 atoms): 31 to 81 s each on 4 vCPUs (AMD EPYC)."]}